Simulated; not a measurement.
{"formula": "EuAl4S7", "space_group": "Pmn2_1", "property": "orbital make-up of the electronic states", "method": {"name": "r²SCAN, with Löwdin's projections of the states", "program": "our DFT code", "known_error": "In our tests on 61 crystals, our DFT code and VASP agreed within 0.05 eV on a centre and 1 point on a share nine times in ten, but another choice of orbitals often changes a share by 10 to 60% of itself, and typically moves a centre by 0.1 eV, or by 0.3 for an early metal's d and 0.7 for a metal's p."}, "notes": ["Our DFT code projects the states on free atoms' orbitals, made orthogonal by Löwdin's method, and our own script averages over energy, so counts and shares are approximate.", "A shell's centre is the mean energy of the middle 80% of its filled states, over all its element's atoms, and its marks are the means around their 10% and 90% points. Its count includes its share of the bonds, so a formally empty shell has one too.", "Energies are from the valence-band top, and states are counted down to −12 eV, or −17 for Eu 5d, Al 3p and S 3p. A shell may have gaps between its marks, so its centre is a mean and needn't be a level. Weight in a distant band can pull a mark far out, and the centre too.", "The shares of the highest filled and the lowest empty state are means over any states that are degenerate with them. Those within 0.3 eV can differ, since a flatter band nearby can outweigh that state.", "The rest of the states lies in shells that aren't named, such as most elements' outer s, or in no orbital, as between the atoms. Most metals' empty p shells aren't projected on, so their neighbours' counts and shares take in part of that weight.", "The d shell of Eu is wide enough to take in part of the neighbours' states, so its weight in the filled states can be too high.", "These states are calculated without spin–orbit coupling, which would split Eu 4f.", "The remaining notes are on the crystal's structure and ground state.", "r²SCAN can make the volume of a compound of divalent Eu 5% too small.", "r²SCAN puts europium's filled 4f states too high, so the real gap may be much wider than r²SCAN's.", "r²SCAN can choose the wrong magnetic order, or give one to a crystal that really has none."], "caution": "The crystal's structure or ground state is in some doubt; see the notes after the results.", "values": {"filled_shells": {"Eu 5d": {"electrons_per_atom": 1.0, "centre_eV": null, "lower_mark_eV": null, "upper_mark_eV": -2.6}, "Eu 4f": {"electrons_per_atom": 7.0, "centre_eV": -0.04, "lower_mark_eV": -0.1, "upper_mark_eV": 0.0}, "Al 3p": {"electrons_per_atom": 1.6, "centre_eV": null, "lower_mark_eV": null, "upper_mark_eV": -3.7}, "S 3p": {"electrons_per_atom": 4.8, "centre_eV": -4.17, "lower_mark_eV": -6.8, "upper_mark_eV": -2.6}}, "shares_within_0.3_eV_of_the_valence_band_top_percent": {"Eu 4f": 99}, "shares_within_0.3_eV_of_the_conduction_band_bottom_percent": {"Eu 5d": 41, "Al 3p": 19, "S 3p": 7, "the rest": 33}, "shares_of_the_highest_filled_state_percent": {"Eu 4f": 98, "S 3p": 1, "Eu 5d": 1}, "shares_of_the_lowest_empty_state_percent": {"Eu 5d": 41, "Al 3p": 18, "S 3p": 7, "the rest": 34}, "other_spins_edge_below_the_valence_band_top_eV": 2.33, "other_spins_edge_above_the_conduction_band_bottom_eV": 0.23, "top_and_bottom_have_opposite_spins": false}, "structure": {"cell": {"a": 14.972, "b": 6.245, "c": 5.964}, "sites": [["Eu", "2a", 0, 0.1045, 0], ["Al", "4b", 0.1199, 0.6599, 0.2962], ["Al", "4b", 0.2488, 0.1746, 0.3085], ["S", "2a", 0, 0.8378, 0.4199], ["S", "4b", 0.1168, 0.315, 0.3922], ["S", "4b", 0.1189, 0.7092, 0.9235], ["S", "4b", 0.248, 0.8237, 0.4222]], "relaxed_in": "r²SCAN", "starting_structure": "a guess, made by putting other elements into another crystal's structure, and relaxing or resizing it with learned potentials"}, "ground_state": {"method": "r²SCAN", "program": "our DFT code", "energy_above_hull_meV_per_atom": 43, "magnetic_order": "ferromagnetic", "kind_of_order_is_decided_in_this_method": false}, "notes_on_the_results": {"notes": ["Part of Eu 5d lies far down, among the s bands, which pull its lower mark down to −14.1 eV, and can pull its centre too, which comes out at −5.57 eV, so neither is given as a value.", "Part of Al 3p lies far down, among the s bands, which pull its lower mark down to −14.6 eV, and can pull its centre too, which comes out at −8.11 eV, so neither is given as a value.", "The remaining notes are on the crystal's structure and ground state.", "The magnetic order is undecided, since the lowest states are too close to rank with confidence.", "The gap depends on the order: in r²SCAN and on the same k-points, another state, with opposed spins and no net moment, has a gap that is 0.10 eV wider."]}, "run_times": {"this_property": ["Our DFT code, r²SCAN single point with density of states (24 atoms, 60 k-points, 360-point k-mesh for the density of states, spin-polarised): 7.4 min on 16 vCPUs (Intel Xeon)."]}}